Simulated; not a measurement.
{"series": "Crystals of B and Co", "what_changes": "the composition, and with it the structure", "about": "These values are gathered from the members' own records, and the series may have further members that aren't given here. A pair of members is compared in the methods that have both. The methods disagree on it if two put it in opposite orders, each by more than any stated margin, and it's otherwise too close to tell if one is within that margin. Signs are counted likewise. A percentage is null where the mean size is within the margin. Agreement between methods doesn't show that they're right.", "quantities": [{"quantity": "the static energy of formation from the elements, in eV an atom", "methods_and_checks": ["Plane-wave PAW DFT, with no Hubbard U or spin–orbit coupling. rev-vdW-DF2 made the structures, and the other functionals are single points on those. Each energy had a search for lower electronic states, and is extrapolated to no smearing. optB88-vdW is close kin to rev-vdW-DF2, so their agreement shows little, and RPBE has no dispersion, which leaves layered and molecular crystals strained or unbound. B is counted from α-boron. This sort of solid hasn't been checked against measurements here."], "members": [{"member": "Co5B16 in Pmma (51)", "rev-vdW-DF2": -0.165, "r²SCAN+rVV10": -0.12, "optB88-vdW": -0.135, "RPBE": -0.143}, {"member": "CoB in Pnma (62)", "rev-vdW-DF2": -0.402, "r²SCAN+rVV10": -0.313, "optB88-vdW": -0.346, "RPBE": -0.366}, {"member": "Co2B in I4/mcm (140)", "rev-vdW-DF2": -0.242, "r²SCAN+rVV10": -0.216, "optB88-vdW": -0.197, "RPBE": -0.222}, {"member": "Co3B in Pnma (62)", "rev-vdW-DF2": -0.182, "r²SCAN+rVV10": -0.137, "optB88-vdW": -0.158, "RPBE": -0.168}, {"member": "Co23B6 in Fm-3m (225)", "rev-vdW-DF2": -0.147, "r²SCAN+rVV10": -0.111, "optB88-vdW": -0.13, "RPBE": -0.137}], "agreement": {"margin": 0.01, "all methods": {"on_each_member's_sign": {"agree": 5, "disagree": 0}, "on_each_pair's_order": {"agree": 9, "disagree": 0, "too_close_to_tell": 1}}, "r²SCAN+rVV10 against rev-vdW-DF2": {"on_each_member's_sign": {"agree": 5, "disagree": 0}, "on_each_pair's_order": {"agree": 9, "disagree": 0, "too_close_to_tell": 1}, "mean_difference": 0.0482, "mean_absolute_difference_as_percent_of_the_mean_size": 21.2, "mean_absolute_difference_in_changes_between_members_as_percent_of_their_mean_size": 23.0}, "optB88-vdW against rev-vdW-DF2": {"on_each_member's_sign": {"agree": 5, "disagree": 0}, "on_each_pair's_order": {"agree": 9, "disagree": 0, "too_close_to_tell": 1}, "mean_difference": 0.0344, "mean_absolute_difference_as_percent_of_the_mean_size": 15.1, "mean_absolute_difference_in_changes_between_members_as_percent_of_their_mean_size": 16.9}, "RPBE against rev-vdW-DF2": {"on_each_member's_sign": {"agree": 5, "disagree": 0}, "on_each_pair's_order": {"agree": 9, "disagree": 0, "too_close_to_tell": 1}, "mean_difference": 0.0204, "mean_absolute_difference_as_percent_of_the_mean_size": 9.0, "mean_absolute_difference_in_changes_between_members_as_percent_of_their_mean_size": 10.2}}}]}